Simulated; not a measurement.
{"formula": "Cs2LiCrH6", "space_group": "P-3m1", "property": "orbital make-up of the electronic states", "method": {"name": "r²SCAN, with Löwdin's projections of the states", "program": "our DFT code", "known_error": "In our tests on 61 crystals, our DFT code and VASP agreed within 0.05 eV on a centre and 1 point on a share nine times in ten, but another choice of orbitals often changes a share by 10 to 60% of itself, and typically moves a centre by 0.1 eV, or by 0.3 for an early metal's d and 0.7 for a metal's p."}, "notes": ["Our DFT code projects the states on free atoms' orbitals, made orthogonal by Löwdin's method, and our own script averages over energy, so counts and shares are approximate.", "A shell's centre is the mean energy of the middle 80% of its filled states, over all its element's atoms, and its marks are the means around their 10% and 90% points. Its count includes its share of the bonds, so a formally empty shell has one too.", "Energies are from the valence-band top, and states are counted down to −12 eV, or −17 for Cs 5p and Cr 3d. A shell may have gaps between its marks, so its centre is a mean and needn't be a level. Weight in a distant band can pull a mark far out, and the centre too.", "The shares of the highest filled and the lowest empty state are means over any states that are degenerate with them. Those within 0.3 eV can differ, since a flatter band nearby can outweigh that state.", "The rest of the states lies in shells that aren't named, such as most elements' outer s, or in no orbital, as between the atoms. At the lowest empty state it is so large that the named shells are a poor description. Most metals' empty p shells aren't projected on, so their neighbours' counts and shares take in part of that weight.", "The empty d shell of Cs isn't projected on, so the other atoms' shares take in part of that weight.", "These states are calculated without spin–orbit coupling, which would split Cs 5p.", "The remaining notes are on the crystal's structure and ground state.", "r²SCAN can choose the wrong magnetic order, or give one to a crystal that really has none."], "caution": "The crystal's structure or ground state is in some doubt; see the notes after the results.", "structure": {"cell": {"a": 6.257, "c": 5.012}, "sites": [["Cs", "2d", "1/3", "2/3", 0.2352], ["Li", "1a", 0, 0, 0], ["Cr", "1b", 0, 0, 0.5], ["H", "6i", 0.1274, 0.8726, 0.7139]], "relaxed_in": "r²SCAN", "starting_structure": "a guess, made by putting other elements into another crystal's structure, and relaxing or resizing it with learned potentials"}, "values": {"filled_shells": {"Cs 5p": {"electrons_per_atom": 6.0, "centre_eV": -7.73, "lower_mark_eV": -8.1, "upper_mark_eV": -7.3}, "Cr 3d": {"electrons_per_atom": 4.9, "centre_eV": -0.69, "lower_mark_eV": -2.0, "upper_mark_eV": 0.0}, "H 1s": {"electrons_per_atom": 1.4, "centre_eV": -1.61, "lower_mark_eV": -3.6, "upper_mark_eV": -0.8}}, "shares_within_0.3_eV_of_the_valence_band_top_percent": {"Cr 3d": 98, "H 1s": 1, "the rest": 1}, "shares_within_0.3_eV_of_the_conduction_band_bottom_percent": {"Cr 3d": 61, "H 1s": 11, "the rest": 28}, "shares_of_the_highest_filled_state_percent": {"Cr 3d": 98, "H 1s": 1, "the rest": 1}, "shares_of_the_lowest_empty_state_percent": {"Cr 3d": 41, "H 1s": 18, "the rest": 42}}, "ground_state": {"method": "r²SCAN", "program": "our DFT code", "energy_above_hull_meV_per_atom": 0, "magnetic_order": "antiferromagnetic"}, "notes_on_the_results": {"notes": ["The highest energy at which Cs 5p holds most of the states is −7.40 eV, and the next band begins 2.90 eV above that.", "The remaining notes are on the crystal's structure and ground state.", "Without a U, the gap in r²SCAN of a compound with moments on an open d shell can be several times too narrow."]}, "run_times": {"this_property": ["Our DFT code, r²SCAN single point with density of states (20 atoms, 5×5×5 k-mesh, 11×11×11 k-mesh for the density of states, spin-polarised): 77 s on 16 vCPUs (Intel Xeon)."]}}